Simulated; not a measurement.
{"material": "amorphous Si₇₃Al₂₇ oxynitride with 19% N", "family": "silicate, aluminate and oxynitride glasses", "design": {"Al": 27, "Mg": 0, "Sr": 0, "La": 0, "Y": 0, "Sc": 0, "Ta": 0, "Ti": 0, "nitrogen": 19}, "nominal_atomic_percent": {"Si": 27.0, "Al": 9.99, "O": 51.03, "N": 11.97}, "method": "One small cell of this glass, which a learned potential quenched from the melt. r²SCAN in the DFT code relaxed the atoms without spin, in a cell whose volume the potential had set, and HSE06 was run on the result. A gap lies between a cell's highest filled and lowest empty levels at Γ, so tail and defect states count. The formation energy is from the elements' crystals and O₂ and N₂ molecules, with no correction. The quench is many orders of magnitude faster than any real melt's, and the glass has no hydrogen or pores, so a deposited film may be denser or lighter. This composition may crystallise, unmix or lose nitrogen when it is really melted.", "check_against_measurements": "None of these values has been checked against measurements.", "atoms_in_the_cell": {"Al": 9, "N": 9, "O": 42, "Si": 21}, "shows_crystalline_order": false, "formation_energy_ev_per_atom": -2.561, "r2scan_gap_ev": 3.944, "hse06_gap_ev": 4.99, "relaxation": {"converged": true, "steps": 7, "energy_change_ev": -0.109, "largest_force_left_ev_per_angstrom": 0.022}, "structure_from_the_learned_potential": {"cubic_cell_side_angstrom": 10.196, "positions_angstrom": {"Al": [[10.017, 9.032, 5.828], [8.929, 1.607, 3.698], [9.591, 7.651, 0.582], [1.03, 9.632, 3.303], [1.1, 8.35, 8.177], [4.02, 2.988, 1.598], [3.046, 7.289, 2.727], [5.34, 6.815, 5.005], [2.363, 9.266, 0.853]], "N": [[9.68, 5.783, 4.86], [2.521, 7.207, 8.366], [7.912, 3.854, 6.08], [4.6, 5.776, 9.773], [1.423, 6.3, 2.636], [9.719, 3.429, 9.42], [8.595, 9.222, 0.531], [7.511, 4.879, 3.389], [3.598, 7.644, 0.878]], "O": [[6.004, 0.072, 4.296], [7.938, 1.295, 5.317], [9.521, 6.185, 9.916], [9.444, 3.174, 4.072], [5.368, 3.964, 1.951], [2.568, 9.023, 2.743], [0.944, 8.391, 10.04], [4.503, 1.298, 8.061], [6.125, 8.179, 9.954], [7.753, 3.692, 0.992], [8.3, 9.037, 5.586], [6.413, 6.579, 1.594], [0.046, 4.207, 1.711], [3.471, 4.852, 7.61], [0.904, 9.68, 7.053], [6.204, 5.776, 6.108], [9.272, 1.691, 1.539], [10.155, 0.844, 9.415], [9.824, 2.081, 7.064], [10.119, 7.482, 6.979], [6.212, 9.957, 6.868], [2.539, 3.688, 2.088], [7.064, 2.082, 2.968], [4.219, 7.298, 6.275], [3.017, 0.465, 10.167], [6.762, 7.44, 4.094], [1.92, 6.086, 5.935], [7.872, 5.352, 8.263], [10.153, 0.443, 4.177], [0.143, 4.986, 7.508], [4.506, 1.496, 2.403], [1.938, 2.187, 8.411], [0.771, 10.075, 1.598], [6.377, 9.907, 1.825], [3.968, 3.056, 9.823], [4.246, 6.61, 3.681], [1.955, 5.402, 0.194], [8.979, 7.019, 2.447], [7.258, 1.893, 7.727], [0.43, 8.196, 4.245], [5.814, 3.927, 8.017], [6.476, 0.45, 9.558]], "Si": [[6.068, 0.844, 8.062], [5.877, 0.829, 2.858], [5.275, 7.028, 0.52], [1.531, 4.866, 1.693], [6.863, 3.694, 2.345], [3.298, 1.626, 9.1], [0.358, 6.044, 6.322], [4.505, 4.407, 8.798], [6.918, 9.459, 0.362], [6.893, 4.783, 7.106], [0.076, 6.722, 3.555], [0.313, 2.168, 8.532], [8.626, 4.431, 4.626], [9.696, 0.305, 0.651], [7.071, 10.028, 5.505], [7.334, 6.536, 2.923], [9.286, 3.258, 0.857], [2.997, 6.528, 9.836], [3.136, 6.387, 7.006], [8.304, 2.309, 6.591], [9.358, 5.037, 8.815]]}}, "structure_relaxed_by_dft": {"cubic_cell_side_angstrom": 10.196, "positions_angstrom": {"Al": [[9.998, 8.957, 5.893], [8.915, 1.634, 3.674], [9.612, 7.653, 0.562], [1.022, 9.639, 3.299], [1.139, 8.33, 8.173], [4.015, 3.004, 1.63], [3.053, 7.29, 2.736], [5.306, 6.776, 4.992], [2.385, 9.257, 0.863]], "N": [[9.687, 5.781, 4.864], [2.542, 7.186, 8.356], [7.926, 3.857, 6.097], [4.6, 5.774, 9.792], [1.41, 6.33, 2.623], [9.692, 3.427, 9.409], [8.597, 9.223, 0.522], [7.483, 4.902, 3.42], [3.593, 7.641, 0.878]], "O": [[6.036, 0.06, 4.266], [7.949, 1.294, 5.311], [9.525, 6.179, 9.917], [9.428, 3.19, 4.069], [5.364, 3.978, 1.972], [2.574, 9.033, 2.757], [0.96, 8.376, 10.034], [4.491, 1.306, 8.055], [6.103, 8.184, 9.946], [7.747, 3.721, 1.006], [8.291, 9.026, 5.626], [6.423, 6.597, 1.602], [0.048, 4.207, 1.71], [3.522, 4.839, 7.613], [0.912, 9.65, 7.051], [6.173, 5.728, 6.089], [9.26, 1.703, 1.515], [10.162, 0.852, 9.423], [9.824, 2.059, 7.066], [10.135, 7.438, 6.995], [6.182, 9.971, 6.836], [2.541, 3.707, 2.109], [7.066, 2.093, 2.96], [4.205, 7.286, 6.253], [3.019, 0.474, 10.166], [6.735, 7.452, 4.113], [1.937, 6.047, 5.936], [7.872, 5.411, 8.24], [10.108, 0.46, 4.087], [0.152, 4.951, 7.515], [4.501, 1.499, 2.412], [1.935, 2.21, 8.427], [0.775, 10.06, 1.583], [6.362, 9.924, 1.789], [3.967, 3.061, 9.836], [4.255, 6.555, 3.638], [1.967, 5.397, 0.206], [8.963, 7.036, 2.478], [7.262, 1.88, 7.714], [0.443, 8.205, 4.274], [5.863, 3.929, 8.074], [6.486, 0.445, 9.53]], "Si": [[6.056, 0.851, 8.038], [5.88, 0.838, 2.848], [5.27, 7.028, 0.533], [1.527, 4.878, 1.698], [6.858, 3.723, 2.36], [3.296, 1.643, 9.103], [0.38, 6.009, 6.328], [4.532, 4.409, 8.812], [6.91, 9.457, 0.338], [6.889, 4.788, 7.107], [0.074, 6.741, 3.565], [0.31, 2.168, 8.529], [8.615, 4.449, 4.637], [9.7, 0.314, 0.657], [7.082, 10.032, 5.495], [7.316, 6.559, 2.949], [9.278, 3.268, 0.847], [2.994, 6.527, 9.838], [3.157, 6.362, 7.001], [8.307, 2.305, 6.58], [9.347, 5.043, 8.8]]}}, "run_times": ["a learned potential's quench at 7 K/ps in LAMMPS, 4 melts to a run, 4 runs (400 atoms): 3,718 to 4,152 s each on 4 vCPUs (Intel Xeon).", "a learned potential's quench of 6 small cells in LAMMPS (81 atoms): 399 s on 4 vCPUs (AMD EPYC).", "r²SCAN relaxation, 6 runs (79 to 81 atoms): 15 to 29 s each on 16 vCPUs (AMD EPYC, Intel Xeon).", "r²SCAN single point, 6 runs (79 to 81 atoms): 5 to 9 s each on 16 vCPUs (AMD EPYC, Intel Xeon).", "HSE06 single point, 6 runs (79 to 81 atoms): 12 to 14 s each on 16 vCPUs (AMD EPYC)."]}